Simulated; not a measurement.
{"title": "Diffusion of Al through Ti₃SiC₂, as an interstitial", "series": ["Al in conducting carbides, between the sites", "Guests in Ti₃SiC₂, between the sites"], "method": "Plane-wave PAW DFT in our DFT code, in a neutral periodic cell of the ideal crystal, of fixed size, at 0 K, with no zero-point energy or spin–orbit coupling. The learned potential PET-OMat-S 1.0 proposed starting structures, and gives none of the values. r²SCAN relaxed them with quicker settings: a 2×2×2 k-mesh, a smearing of 0.2 eV, coarser grids, larger cores for a host's late metals, and plane waves that fade out around 390 eV. r²SCAN's energies are single points at those structures, on a 6×6×4 mesh (interpolated from a coarser one) with that cutoff at 390 eV and a search for lower electronic and magnetic states, and are extrapolated from a smearing of 0.1 eV to none. PBEsol, RPBE and optB86b-vdW gave single points on the coarse mesh, with spin only where r²SCAN has moments and with those structures stretched to each one's own lattice, and take r²SCAN's correction for the mesh. HSE06 did likewise at r²SCAN's lattice, for r²SCAN's lowest form and highest saddle alone, though a hybrid on so coarse a mesh is unreliable in a conductor.", "search": "The potential found 26 forms and tried 140 paths between them. r²SCAN then made 21 relaxations, screened the saddles that could matter by single points, and made 10 climbing-image elastic bands, from bent starts. No saddle's vibrations were calculated. The search lets the guest push out a host atom that stays near, but adds no other defect to the ideal crystal. This is diffusion through the perfect lattice, while in a real film grain boundaries are often much faster.", "definitions": "The migration barrier is the highest saddle of the lowest path found on which the guest can travel without end, over the defect's lowest form. The highest saddle over the guest's own element is the solution energy plus the barrier. The guest comes from face-centred cubic Al. The host's formation energy takes its carbon from diamond. A relaxation volume is by how much the defect would swell the crystal at a fixed shape (which the bulk modulus also assumes), and directions are on the conventional cell's three axes.", "known_errors": "Interstitials' barriers in compounds haven't been checked against measurements. In tests, a final mesh 1.6 times as dense moved 9 barriers by 0.01 eV on average (0.4% of their size, and 0.03 eV at most), and 21 vacancies' formation energies by 0.03 eV on average (1.4% of their size, and 0.13 eV at most). Cells of twice the size moved 14 barriers by 0.09 eV on average (3.0% of their size, and 0.39 eV at most), and 12 vacancies' formation energies by 0.07 eV on average (2.3% of their size, and 0.29 eV at most). VASP in our DFT code's place moved 7 barriers by 0.01 eV on average (0.3% of their size, and 0.02 eV at most), and 4 vacancies' formation energies by 0.01 eV on average (0.3% of their size, and 0.02 eV at most). The search can miss a lower path or form. Of 53 routes that a test searched again, twice as hard and with other potentials, 4 ended with a saddle or a resting form over 0.1 eV lower, and 2 with one that much higher, by up to 23% of the barrier. ", "doubts": ["Some of these results are doubtful; see the notes after them."], "host": {"name": "Ti₃SiC₂", "structure": "layered MAX phase", "space_group": "P6_3/mmc (194)", "r²SCAN lattice constants, Å": [3.067, 3.067, 17.681], "r²SCAN bulk modulus, GPa": 193, "supercell": "192 sites, at least 12.27 Å from their images", "formation energy, eV per atom": {"r²SCAN": -0.97, "PBEsol": -0.93, "RPBE": -0.86, "optB86b-vdW": -0.93}, "r²SCAN mean Bader charges, e": {"Ti": 1.62, "Si": -1.04, "C": -1.92}}, "values": {"migration barrier, eV": {"r²SCAN": 0.11, "PBEsol": 0.11, "RPBE": 0.1, "optB86b-vdW": 0.1, "HSE06": 0.13}, "solution energy, eV": {"r²SCAN": 1.43, "PBEsol": 1.52, "RPBE": 1.47, "optB86b-vdW": 1.62}, "highest saddle over the guest's own element, eV": {"r²SCAN": 1.54, "PBEsol": 1.64, "RPBE": 1.57, "optB86b-vdW": 1.72}, "directions": "That barrier is for travel within the (0 0 1) plane or any equivalent.", "migration barrier in all three dimensions (an upper bound), eV": {"r²SCAN": 7.99, "PBEsol": 7.86, "RPBE": 7.52, "optB86b-vdW": 7.49}, "agreement": "r²SCAN, PBEsol, RPBE and optB86b-vdW put the migration barrier from 0.10 to 0.11 eV, a spread of 9% of r²SCAN's value."}, "rates": {"about": "Each is log₁₀ of a rate in s⁻¹, as ν exp(−E/kT) with that functional's energy. ν is 2.1 THz, the frequency in a sine-shaped well of the limiting hop's r²SCAN height, length and mass. That leaves out the entropy and the number of equivalent hops, which can add two or more decades, and an error of 0.1 eV is 0.75 decades at 400 °C. Where the barrier is under a few kT, this law doesn't hold.", "one interstitial's passages over the highest saddle": {"100 °C": {"r²SCAN": 10.8, "PBEsol": 10.8, "RPBE": 10.9, "optB86b-vdW": 11.0}, "400 °C": {"r²SCAN": 11.5, "PBEsol": 11.5, "RPBE": 11.6, "optB86b-vdW": 11.6}, "800 °C": {"r²SCAN": 11.8, "PBEsol": 11.8, "RPBE": 11.8, "optB86b-vdW": 11.9}}}, "the lowest form, in r²SCAN": {"form": "The guest is on a site of Si, 0.37 Å from its centre. Empty or shared site: Si (3.4 Å from the guest). An atom of Si (2.5 Å from the guest) lies off the sites, 2.35 Å from an atom of Si. An atom of Si (3.7 Å from the guest) lies off the sites, 2.34 Å from an atom of Si.", "guest's nearest atoms' distances, Å": {"Si": [2.49, 2.73, 2.82, 2.89], "Ti": [2.6, 2.6, 2.75, 2.75, 2.91, 2.91]}, "guest's Bader charge, e": 0.12, "guest's Bader volume, Å³": 14.7, "guest's moment, μB": 0.0, "relaxation volume, Å³": 12.4, "atoms around the guest (x y z from it, Å)": "Si 1.82 -1.69 0.00; Ti -1.37 0.61 2.12; Ti -1.37 0.61 -2.12; Si -1.39 2.35 0.00; Ti 1.76 0.56 2.04; Ti 1.76 0.56 -2.04; Si -2.81 -0.23 0.00; Si 1.73 2.31 0.00; Ti 0.20 -2.07 2.03; Ti 0.20 -2.07 -2.03; Si -1.68 -2.90 0.00; Si 3.47 0.02 0.00"}, "the highest saddle, in r²SCAN": {"on a hop in which": "the guest moves 1.46 Å, an atom of Si moves 1.31 Å and an atom of Si moves 1.24 Å", "guest's nearest atoms' distances, Å": {"Si": [2.37, 2.39, 2.41], "Ti": [2.67, 2.67, 2.67, 2.67, 2.85, 2.85]}, "guest's Bader charge, e": 0.95, "guest's Bader volume, Å³": 10.2, "guest's moment, μB": 0.0, "relaxation volume, Å³": 12.9, "atoms around the guest (x y z from it, Å)": "Si -2.19 0.90 0.00; Si 1.02 -2.16 0.00; Si 1.68 1.73 0.00; Ti -1.55 -0.63 -2.08; Ti -1.55 -0.63 2.08; Ti 1.59 -0.64 -2.06; Ti 1.59 -0.64 2.06; Ti 0.02 2.00 -2.03; Ti 0.02 2.00 2.03; C 0.03 0.24 -3.17; C 0.03 0.24 3.17; Si -3.02 -1.63 0.00"}, "path": {"about": "Energies here are r²SCAN's with the quicker settings, over form A, which is the lowest with the final ones. These hops can be repeated without end, and each round advances the guest by 2.66 Å along [2 1 0] on average.", "forms": {"A": {"energy, eV": 0.0, "form": "The guest is on a site of Si, 0.37 Å from its centre. Empty or shared site: Si (3.4 Å from the guest). An atom of Si (2.5 Å from the guest) lies off the sites, 2.35 Å from an atom of Si. An atom of Si (3.7 Å from the guest) lies off the sites, 2.34 Å from an atom of Si."}, "B": {"energy, eV": 0.13, "form": "The guest lies off the sites, 1.75 Å from the nearest. Empty or shared sites: Si (1.8 Å from the guest), Si (1.8 Å from the guest), Si (1.8 Å from the guest). An atom of Si lies off the sites, 2.39 Å from the guest. An atom of Si lies off the sites, 2.39 Å from the guest. An atom of Si lies off the sites, 2.39 Å from the guest."}}, "hops": [{"from": "B", "to": "A", "in which": "the guest moves 1.46 Å, an atom of Si moves 1.31 Å and an atom of Si moves 1.24 Å", "top, eV": 0.13}, {"from": "A", "to": "A", "in which": "an atom of Si moves 1.05 Å and an atom of Si moves 1.04 Å", "top, eV": 0.06}, {"from": "A", "to": "B", "in which": "the guest moves 1.46 Å, an atom of Si moves 1.31 Å and an atom of Si moves 1.24 Å", "top, eV": 0.13}]}, "notes_on_the_results": {"doubts": ["With the quicker settings r²SCAN also found a structure 0.19 eV under the lowest interstitial, in which the defect has come apart or disordered the host. It isn't counted."]}, "run_times": ["r²SCAN relaxation of the perfect supercell, in our DFT code (192 atoms): 189 s on 16 vCPUs (AMD EPYC).", "r²SCAN single points at the full cutoff, on the fine mesh with a search for lower electronic states, and on the coarse mesh, in our DFT code, 5 runs (192 to 193 atoms): 827 to 1,438 s each on 32 vCPUs (AMD EPYC, AMD EPYC 9755, Intel Xeon).", "single points in PBEsol, RPBE, optB86b-vdW, in our DFT code, 2 runs (192 to 193 atoms): 349 to 4,461 s each on 8 vCPUs (AMD EPYC, Intel Xeon).", "relaxations of a reference crystal or molecule in each functional, in our DFT code, 10 runs (1 to 12 atoms): 4 to 38 s each on 8 vCPUs (AMD EPYC, Intel Xeon).", "a search for forms and paths with the learned potential PET-OMat-S 1.0, which only proposes structures, 2 runs (193 atoms): 3,341 to 4,266 s each on 8 vCPUs (AMD EPYC).", "a stretch of the search for the lowest path, which is many r²SCAN relaxations and elastic bands, in our DFT code, 8 runs (193 atoms): 4 to 3,902 s each on 16 vCPUs (AMD EPYC, Intel Xeon).", "single points in HSE06, in our DFT code (193 atoms): 3,678 s on 32 vCPUs (AMD EPYC 9755)."]}